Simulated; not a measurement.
{"material": "R-3m Bi₂Te₂Se(0001) on Pnma CuSbS₂(100)", "family": "junctions of semiconductors and insulators", "design": {"substrate": "CuSbS2", "film": "Bi2Te2Se", "fit": 1}, "method": "One abrupt interface between two stoichiometric slabs in vacuum, at 0 K, with the film strained to the substrate. Indices are on the axes of each space group's standard setting. Each crystal was relaxed beforehand in r²SCAN+rVV10 in VASP. The learned potential PET-MAD ranked its faces and endings, and with D3 chose the arrangement, and but for magnetic metals and some other magnets set the film's thinning and inner displacements and each slab's far face, which DFT holds as they are. r²SCAN+rVV10 in our DFT code (PAW, 480 eV, dipole correction) relaxed up to 6 Å on each side of the interface, and the same atoms of each slab alone, for up to three pairs of endings. The values are those of the pair with the highest work of separation less the cost of its two cuts, which is the potential's less what the bare slabs gain in DFT. Band edges are those of the unstrained bulk crystals in HSE06, plus any spin–orbit shift, lined up by the atoms' potentials in each slab's middle, and followed to the interface along any field there. The spin–orbit shifts of Bi₂Te₂Se are HSE06's own, on that build. They're how far the whole zone's edges move, against the mean potential, when the coupling is turned on. The spin–orbit shifts of CuSbS₂ are from r²SCAN in VASP. For CuSbS₂, VASP's first run ended with a residual of over 0.02 in its density, so the shifts are a second's, which left the kinetic energy's density unmixed.", "check_against_measurements": {"summary": "The valence offsets were compared with published measurements on 103 pairs, whatever face was measured, and the conduction offsets on 40, many of them derived from measured gaps. They were 0.91 and 0.93 eV off (root mean square). Half of the valence offsets were within 0.38 eV, but 19 missed by over 1 eV, and the worst by 3.9 eV. Sorted afterwards, those with a face that is said to be made neutral by a partly filled plane, or with a warning of a field, did no better than predicting no change, and those with a gap of over 6 eV were about 1.2 eV off. The work and the dipole are unchecked. About a fifth of the library was added after this comparison: most of its magnets, ordered alloys and semimetals, every crystal of over 24 atoms, and those with Pr, Nd or a noble gas.", "properties": {"valence offset": {"bar": "missed, with a mean error in a change of 0.92 eV, against a bar of 0.35 and 1.76 for predicting no change", "least_change_taken_as_resolved": "0.95 eV"}, "conduction offset": {"bar": "missed, with a mean error in a change of 0.70 eV, against a bar of 0.35 and 1.42 for predicting no change", "least_change_taken_as_resolved": "0.95 eV"}}}, "known_limit": "Our DFT code often warns that a k-mesh, which is shifted off Γ, lacks the crystal's symmetry. For 107 bulk crystals with that warning, the HSE06 gaps were within 0.1 eV of VASP's. Its effect on the slabs is untested.", "warnings": ["Nothing tests how far the two crystals would react in time, or whether this interface could be grown. Other faces, endings or oxygen contents can give very different values."], "caution": "Some of these results are doubtful; see the notes after them.", "substrate": {"formula": "CuSbS2", "space_group": "Pnma", "lattice_lengths_A": [6.042, 3.769, 14.415], "face": "(100)", "cells_in_the_ending": 1, "outer_planes_before_relaxing": "S₂, Cu₂Sb₂ at 0.8 Å, S₂ at 1.5 Å", "on_the_relaxed_bare_face": "each element's outermost atom lies at a depth of 0.0 Å for S, 0.2 Å for Sb and 0.9 Å for Cu", "hse06_gap_eV": 1.6, "r2scan_rvv10_gap_without_spin_orbit_coupling_eV": 1.0, "spin_orbit_coupling_included": true, "bare_ionisation_energy_eV": 5.21, "bare_electron_affinity_eV": 3.61}, "film": {"formula": "Bi2Te2Se", "space_group": "R-3m", "lattice_lengths_A": [4.306, 4.306, 30.945], "face": "(0001)", "cells_in_the_ending": 1, "outer_planes_before_relaxing": "Te, Bi at 1.8 Å", "on_the_relaxed_bare_face": "each element's outermost atom lies at a depth of 0.0 Å for Te, 1.8 Å for Bi and 3.7 Å for Se", "note": "The lattice lengths are the unstrained crystal's, and the bare levels the strained film's.", "hse06_gap_eV": 0.24, "r2scan_rvv10_gap_without_spin_orbit_coupling_eV": 0.54, "spin_orbit_coupling_included": true, "bare_ionisation_energy_eV": 5.36, "bare_electron_affinity_eV": 5.12}, "fit": "7 cells of Bi₂Te₂Se(0001) on 2 of CuSbS₂(100), with [10-10] along [010], in 108.7 Å² and 233 atoms; the film is strained by +1.1% and −4.4% in the plane and +2.9% along its normal", "values": {"valence_offset_eV": -0.29, "conduction_offset_eV": -1.64, "work_of_separation_J_per_m2": 0.27, "shortest_distance_across_A": 3.47, "interface_dipole_eV": -0.13, "alignment": "a broken gap (type III), with the lower conduction edge in Bi₂Te₂Se and the higher valence edge in CuSbS₂"}, "standard_errors": {"valence_offset_eV": 0.2, "conduction_offset_eV": 0.2, "interface_dipole_eV": 0.2}, "definitions": {"valence_offset_eV": "The film's valence edge less the substrate's.", "conduction_offset_eV": "The film's conduction edge less the substrate's.", "work_of_separation_J_per_m2": "The energy to part the interface into two relaxed slabs, with the film still strained.", "shortest_distance_across_A": "The shortest distance between an atom of the substrate and one of the film.", "interface_dipole_eV": "How far joining raises the film's levels against the substrate's, from where a common vacuum level puts them.", "standard_errors": "Rough allowances for tied endings, a field in a slab, charge in r²SCAN's bands or a semimetal's gap on the k-mesh. They aren't statistical, and leave out the method's own error."}, "search": ["the learned potential PET-MAD, with D3's dispersion, relaxed 32 placings, and has a work of separation of 0.30 J/m² for this one", "CuSbS₂ ends, before relaxing and in one cell of its face, in S₂, Cu₂Sb₂ at 0.8 Å, S₂ at 1.5 Å", "Bi₂Te₂Se ends, before relaxing and in one cell of its face, in Te, Bi at 1.8 Å"], "other_endings": [], "bonding": "shortest distance across 3.47 Å (Te–S, the film's atom first); contacts within 1.17 times their covalent radii and 0.7 Å of both atoms' shortest: none", "structure": {"cell_A": [[-7.538, 0.0, 0.0], [-3.769, -14.415, 0.0], [0.0, 0.0, 69.12]], "symbols": "S S Sb Cu Cu Sb S S S S Sb Cu Cu Sb S S S S Sb Cu Cu Sb S S S S Sb Cu Cu Sb S S S S Sb Cu Cu Sb S S S S Sb Cu Cu Sb S S S S Sb Cu Cu Sb S S S S Sb Cu Cu Sb S S S S Sb Cu Cu Sb S S S S Sb Cu Cu Sb S S S S Sb Cu Cu Sb S S S S Sb Cu Cu Sb S S S S Sb Cu Cu Sb S S S S Sb Cu Cu Sb S S S S Sb Cu Cu Sb S S S S Sb Cu Cu Sb S S Te Bi Se Bi Te Te Bi Se Bi Te Te Bi Se Bi Te Te Bi Se Bi Te Te Bi Se Bi Te Te Bi Se Bi Te Te Bi Se Bi Te Te Bi Se Bi Te Te Bi Se Bi Te Te Bi Se Bi Te Te Bi Se Bi Te Te Bi Se Bi Te Te Bi Se Bi Te Te Bi Se Bi Te Te Bi Se Bi Te Te Bi Se Bi Te Te Bi Se Bi Te Te Bi Se Bi Te Te Bi Se Bi Te Te Bi Se Bi Te Te Bi Se Bi Te", "substrate_atoms": 128, "positions_from_the_learned_potential_A": [[-4.71, -1.08, 7.8], [-6.59, -4.42, 7.42], [-4.71, -6.01, 8.06], [-6.6, -2.46, 8.47], [-4.71, -10.08, 9.08], [-6.65, -13.6, 7.71], [-4.73, -12.28, 9.04], [-6.59, -8.84, 9.06], [-4.71, -5.73, 10.5], [-6.6, -2.54, 10.72], [-4.72, -0.88, 11.2], [-6.59, -4.74, 11.34], [-4.71, -11.92, 11.32], [-6.6, -8.15, 11.4], [-4.71, -9.79, 12.1], [-6.59, -12.99, 12.1], [-4.71, -1.4, 13.6], [-6.6, -4.64, 13.61], [-4.71, -6.29, 14.22], [-6.6, -2.48, 14.35], [-4.71, -9.69, 14.36], [-6.6, -13.5, 14.5], [-4.71, -11.84, 15.11], [-6.6, -8.61, 15.12], [-4.71, -5.81, 16.62], [-6.6, -2.57, 16.63], [-4.71, -0.92, 17.24], [-6.6, -4.72, 17.38], [-4.71, -11.93, 17.38], [-6.6, -8.12, 17.52], [-4.71, -9.78, 18.13], [-6.6, -13.01, 18.14], [-4.71, -1.4, 19.64], [-6.6, -4.64, 19.65], [-4.71, -6.29, 20.26], [-6.6, -2.48, 20.4], [-4.71, -9.69, 20.41], [-6.6, -13.5, 20.54], [-4.71, -11.84, 21.15], [-6.6, -8.61, 21.16], [-4.71, -5.81, 22.66], [-6.6, -2.57, 22.67], [-4.71, -0.92, 23.28], [-6.6, -4.72, 23.42], [-4.71, -11.93, 23.43], [-6.6, -8.12, 23.56], [-4.71, -9.78, 24.17], [-6.6, -13.01, 24.18], [-4.74, -1.44, 25.68], [-6.63, -4.63, 25.7], [-4.78, -6.28, 26.37], [-6.62, -2.5, 26.5], [-4.7, -9.69, 26.43], [-6.53, -13.53, 26.61], [-4.64, -11.85, 27.08], [-6.58, -8.66, 27.25], [-4.84, -5.65, 28.74], [-7.05, -2.17, 28.8], [-5.48, -1.0, 30.35], [-6.7, -4.35, 28.75], [-4.48, -12.16, 29.35], [-6.52, -8.41, 29.71], [-4.62, -10.03, 30.22], [-6.36, -13.37, 29.71], [-0.94, -1.08, 7.8], [-2.82, -4.42, 7.42], [-8.48, -6.01, 8.06], [-2.83, -2.46, 8.47], [-8.48, -10.08, 9.08], [-10.42, -13.6, 7.71], [-8.5, -12.28, 9.04], [-2.82, -8.84, 9.06], [-8.48, -5.73, 10.5], [-2.83, -2.54, 10.72], [-0.95, -0.88, 11.2], [-2.82, -4.74, 11.34], [-8.48, -11.92, 11.32], [-2.83, -8.15, 11.4], [-8.48, -9.79, 12.1], [-10.36, -12.99, 12.1], [-0.94, -1.4, 13.6], [-2.83, -4.64, 13.61], [-8.48, -6.29, 14.22], [-2.83, -2.48, 14.35], [-8.48, -9.69, 14.36], [-10.36, -13.5, 14.5], [-8.48, -11.84, 15.11], [-2.83, -8.61, 15.12], [-8.48, -5.81, 16.62], [-2.83, -2.57, 16.63], [-0.94, -0.92, 17.24], [-2.83, -4.72, 17.38], [-8.48, -11.93, 17.38], [-2.83, -8.12, 17.52], [-8.48, -9.78, 18.13], [-10.36, -13.01, 18.14], [-0.94, -1.4, 19.64], [-2.83, -4.64, 19.65], [-8.48, -6.29, 20.26], [-2.83, -2.48, 20.4], [-8.48, -9.69, 20.41], [-10.36, -13.5, 20.54], [-8.48, -11.84, 21.15], [-2.83, -8.61, 21.16], [-8.48, -5.81, 22.66], [-2.83, -2.57, 22.67], [-0.94, -0.92, 23.28], [-2.83, -4.72, 23.42], [-8.48, -11.93, 23.43], [-2.83, -8.12, 23.56], [-8.48, -9.78, 24.17], [-10.36, -13.01, 24.18], [-0.95, -1.43, 25.68], [-2.85, -4.65, 25.68], [-8.54, -6.3, 26.36], [-2.83, -2.49, 26.42], [-8.45, -9.68, 26.43], [-10.3, -13.5, 26.59], [-8.41, -11.86, 27.08], [-2.81, -8.65, 27.19], [-8.54, -5.7, 28.74], [-3.28, -2.36, 28.66], [-1.77, -1.21, 30.16], [-2.88, -4.52, 28.77], [-8.36, -12.12, 29.33], [-2.77, -8.41, 29.64], [-8.43, -10.01, 30.2], [-10.14, -13.2, 30.17], [-4.1, -13.73, 61.7], [-1.64, -1.37, 59.91], [-6.72, -13.73, 58.03], [-8.03, -3.43, 56.16], [-1.79, -1.37, 54.37], [-6.71, -13.73, 51.11], [-8.0, -3.43, 49.32], [-1.73, -1.37, 47.43], [-6.78, -13.73, 45.55], [-4.3, -1.37, 43.76], [-1.68, -1.37, 40.49], [-6.74, -13.73, 38.7], [-4.31, -13.77, 36.84], [-1.94, -1.37, 34.98], [-6.92, -13.69, 33.2], [-4.1, -1.37, 61.7], [-5.41, -3.43, 59.91], [-6.72, -1.37, 58.03], [-4.26, -5.49, 56.16], [-5.56, -3.43, 54.37], [-6.71, -1.37, 51.11], [-4.23, -5.49, 49.32], [-5.5, -3.43, 47.43], [-6.78, -1.37, 45.55], [-8.07, -3.43, 43.76], [-5.45, -3.43, 40.49], [-6.74, -1.37, 38.7], [-4.28, -1.41, 36.81], [-5.59, -3.49, 34.9], [-6.93, -1.38, 33.16], [-4.1, -5.49, 61.7], [-5.41, -7.55, 59.91], [-6.72, -5.49, 58.03], [-4.26, -9.61, 56.16], [-5.56, -7.55, 54.37], [-6.71, -5.49, 51.11], [-4.23, -9.61, 49.32], [-5.5, -7.55, 47.43], [-6.78, -5.49, 45.55], [-8.07, -7.55, 43.76], [-5.45, -7.55, 40.49], [-6.74, -5.49, 38.7], [-4.26, -5.45, 36.81], [-5.6, -7.53, 34.97], [-6.88, -5.52, 33.07], [-7.87, -3.43, 61.7], [-1.64, -5.49, 59.91], [-2.95, -3.43, 58.03], [-8.03, -7.55, 56.16], [-1.79, -5.49, 54.37], [-2.94, -3.43, 51.11], [-8.0, -7.55, 49.32], [-1.73, -5.49, 47.43], [-3.01, -3.43, 45.55], [-4.3, -5.49, 43.76], [-1.68, -5.49, 40.49], [-2.97, -3.43, 38.7], [-8.04, -3.43, 36.81], [-1.8, -5.47, 34.9], [-3.14, -3.42, 33.08], [-4.1, -9.61, 61.7], [-5.41, -11.66, 59.91], [-6.72, -9.61, 58.03], [-4.26, -13.73, 56.16], [-5.56, -11.67, 54.37], [-6.71, -9.61, 51.11], [-4.23, -13.73, 49.32], [-5.5, -11.67, 47.43], [-6.78, -9.61, 45.55], [-8.07, -11.67, 43.76], [-5.45, -11.67, 40.49], [-6.74, -9.61, 38.7], [-4.31, -9.59, 36.84], [-5.55, -11.66, 35.02], [-6.88, -9.62, 33.26], [-7.87, -7.55, 61.7], [-9.18, -9.61, 59.91], [-2.95, -7.55, 58.03], [-8.03, -11.67, 56.16], [-9.33, -9.61, 54.37], [-2.94, -7.55, 51.11], [-8.0, -11.67, 49.32], [-9.27, -9.61, 47.43], [-3.01, -7.55, 45.55], [-4.3, -9.61, 43.76], [-9.22, -9.61, 40.49], [-2.97, -7.55, 38.7], [-8.06, -7.51, 36.82], [-9.37, -9.6, 34.99], [-3.13, -7.56, 33.18], [-7.87, -11.67, 61.7], [-9.18, -13.72, 59.91], [-10.48, -11.67, 58.03], [-4.26, -1.37, 56.16], [-9.33, -13.73, 54.37], [-10.47, -11.67, 51.11], [-4.23, -1.37, 49.32], [-9.27, -13.73, 47.43], [-10.55, -11.67, 45.55], [-4.3, -13.73, 43.76], [-9.22, -13.73, 40.49], [-10.51, -11.67, 38.7], [-8.09, -11.69, 36.83], [-9.37, -13.7, 34.97], [-3.13, -11.65, 33.21]], "relaxed_positions_A": [[-4.71, -1.08, 7.8], [-6.59, -4.42, 7.42], [-4.71, -6.01, 8.06], [-6.6, -2.46, 8.47], [-4.71, -10.08, 9.08], [-6.65, -13.6, 7.71], [-4.73, -12.28, 9.04], [-6.59, -8.84, 9.06], [-4.71, -5.73, 10.5], [-6.6, -2.54, 10.72], [-4.72, -0.88, 11.2], [-6.59, -4.74, 11.34], [-4.71, -11.92, 11.32], [-6.6, -8.15, 11.4], [-4.71, -9.79, 12.1], [-6.59, -12.99, 12.1], [-4.71, -1.4, 13.6], [-6.6, -4.64, 13.61], [-4.71, -6.29, 14.22], [-6.6, -2.48, 14.35], [-4.71, -9.69, 14.36], [-6.6, -13.5, 14.5], [-4.71, -11.84, 15.11], [-6.6, -8.61, 15.12], [-4.71, -5.81, 16.62], [-6.6, -2.57, 16.63], [-4.71, -0.92, 17.24], [-6.6, -4.72, 17.38], [-4.71, -11.93, 17.38], [-6.6, -8.12, 17.52], [-4.71, -9.78, 18.13], [-6.6, -13.01, 18.14], [-4.71, -1.4, 19.64], [-6.6, -4.64, 19.65], [-4.71, -6.29, 20.26], [-6.6, -2.48, 20.4], [-4.71, -9.69, 20.41], [-6.6, -13.5, 20.54], [-4.71, -11.84, 21.15], [-6.6, -8.61, 21.16], [-4.71, -5.81, 22.66], [-6.6, -2.57, 22.67], [-4.71, -0.92, 23.28], [-6.6, -4.72, 23.42], [-4.71, -11.93, 23.43], [-6.6, -8.12, 23.56], [-4.71, -9.78, 24.17], [-6.6, -13.01, 24.18], [-4.73, -1.42, 25.69], [-6.63, -4.64, 25.7], [-4.79, -6.31, 26.41], [-6.62, -2.51, 26.45], [-4.69, -9.65, 26.43], [-6.53, -13.56, 26.57], [-4.65, -11.83, 27.07], [-6.58, -8.65, 27.27], [-4.85, -5.64, 28.76], [-6.91, -2.11, 28.76], [-5.28, -0.85, 30.23], [-6.68, -4.28, 28.77], [-4.45, -12.03, 29.32], [-6.55, -8.41, 29.72], [-4.6, -9.98, 30.29], [-6.14, -13.43, 29.87], [-0.94, -1.08, 7.8], [-2.82, -4.42, 7.42], [-8.48, -6.01, 8.06], [-2.83, -2.46, 8.47], [-8.48, -10.08, 9.08], [-10.42, -13.6, 7.71], [-8.5, -12.28, 9.04], [-2.82, -8.84, 9.06], [-8.48, -5.73, 10.5], [-2.83, -2.54, 10.72], [-0.95, -0.88, 11.2], [-2.82, -4.74, 11.34], [-8.48, -11.92, 11.32], [-2.83, -8.15, 11.4], [-8.48, -9.79, 12.1], [-10.36, -12.99, 12.1], [-0.94, -1.4, 13.6], [-2.83, -4.64, 13.61], [-8.48, -6.29, 14.22], [-2.83, -2.48, 14.35], [-8.48, -9.69, 14.36], [-10.36, -13.5, 14.5], [-8.48, -11.84, 15.11], [-2.83, -8.61, 15.12], [-8.48, -5.81, 16.62], [-2.83, -2.57, 16.63], [-0.94, -0.92, 17.24], [-2.83, -4.72, 17.38], [-8.48, -11.93, 17.38], [-2.83, -8.12, 17.52], [-8.48, -9.78, 18.13], [-10.36, -13.01, 18.14], [-0.94, -1.4, 19.64], [-2.83, -4.64, 19.65], [-8.48, -6.29, 20.26], [-2.83, -2.48, 20.4], [-8.48, -9.69, 20.41], [-10.36, -13.5, 20.54], [-8.48, -11.84, 21.15], [-2.83, -8.61, 21.16], [-8.48, -5.81, 22.66], [-2.83, -2.57, 22.67], [-0.94, -0.92, 23.28], [-2.83, -4.72, 23.42], [-8.48, -11.93, 23.43], [-2.83, -8.12, 23.56], [-8.48, -9.78, 24.17], [-10.36, -13.01, 24.18], [-0.97, -1.44, 25.68], [-2.86, -4.68, 25.69], [-8.54, -6.3, 26.41], [-2.85, -2.53, 26.41], [-8.44, -9.73, 26.45], [-10.33, -13.5, 26.58], [-8.41, -11.9, 27.17], [-2.79, -8.64, 27.23], [-8.51, -5.62, 28.77], [-3.22, -2.34, 28.68], [-1.58, -1.33, 30.16], [-2.9, -4.52, 28.82], [-8.21, -12.74, 29.34], [-2.71, -8.41, 29.68], [-8.4, -10.06, 30.13], [-10.2, -13.15, 30.21], [-4.14, -13.7, 61.83], [-1.67, -1.34, 60.04], [-6.75, -13.69, 58.16], [-8.07, -3.4, 56.29], [-1.83, -1.34, 54.5], [-6.74, -13.7, 51.23], [-8.03, -3.4, 49.44], [-1.77, -1.34, 47.56], [-6.81, -13.69, 45.68], [-4.34, -1.34, 43.88], [-1.71, -1.34, 40.62], [-6.78, -13.7, 38.83], [-4.35, -13.72, 36.97], [-1.91, -1.34, 35.07], [-6.95, -13.67, 33.31], [-4.14, -1.34, 61.83], [-5.44, -3.4, 60.04], [-6.75, -1.34, 58.16], [-4.3, -5.46, 56.29], [-5.59, -3.4, 54.5], [-6.74, -1.34, 51.23], [-4.26, -5.46, 49.44], [-5.54, -3.4, 47.56], [-6.81, -1.34, 45.68], [-8.11, -3.4, 43.88], [-5.48, -3.4, 40.62], [-6.78, -1.34, 38.83], [-4.32, -1.37, 36.94], [-5.63, -3.43, 35.03], [-6.94, -1.34, 33.3], [-4.14, -5.46, 61.83], [-5.44, -7.52, 60.04], [-6.75, -5.46, 58.16], [-4.3, -9.58, 56.29], [-5.59, -7.52, 54.5], [-6.74, -5.46, 51.23], [-4.26, -9.58, 49.44], [-5.54, -7.52, 47.56], [-6.81, -5.46, 45.68], [-8.11, -7.52, 43.88], [-5.48, -7.52, 40.62], [-6.78, -5.46, 38.83], [-4.29, -5.44, 36.94], [-5.63, -7.52, 35.07], [-6.91, -5.48, 33.21], [-7.9, -3.4, 61.83], [-1.67, -5.46, 60.04], [-2.98, -3.4, 58.16], [-8.07, -7.52, 56.29], [-1.83, -5.46, 54.5], [-2.97, -3.4, 51.23], [-8.03, -7.52, 49.44], [-1.77, -5.46, 47.56], [-3.04, -3.4, 45.68], [-4.34, -5.46, 43.88], [-1.71, -5.46, 40.62], [-3.01, -3.4, 38.83], [-8.07, -3.41, 36.92], [-1.84, -5.46, 35.02], [-3.15, -3.4, 33.22], [-4.14, -9.58, 61.83], [-5.44, -11.63, 60.04], [-6.75, -9.58, 58.16], [-4.3, -13.69, 56.29], [-5.59, -11.64, 54.5], [-6.74, -9.58, 51.23], [-4.26, -13.7, 49.44], [-5.54, -11.64, 47.56], [-6.81, -9.58, 45.68], [-8.11, -11.64, 43.88], [-5.48, -11.64, 40.62], [-6.78, -9.58, 38.83], [-4.34, -9.57, 36.95], [-5.59, -11.63, 35.11], [-6.9, -9.59, 33.34], [-7.9, -7.52, 61.83], [-9.21, -9.57, 60.04], [-2.98, -7.52, 58.16], [-8.07, -11.63, 56.29], [-9.36, -9.58, 54.5], [-2.97, -7.52, 51.23], [-8.03, -11.64, 49.44], [-9.3, -9.58, 47.56], [-3.04, -7.52, 45.68], [-4.34, -9.58, 43.88], [-9.25, -9.58, 40.62], [-3.01, -7.52, 38.83], [-8.08, -7.5, 36.94], [-9.4, -9.58, 35.07], [-3.15, -7.53, 33.27], [-7.9, -11.64, 61.83], [-9.21, -13.69, 60.04], [-10.52, -11.64, 58.16], [-4.3, -1.34, 56.29], [-9.36, -13.69, 54.5], [-10.51, -11.64, 51.23], [-4.26, -1.34, 49.44], [-9.3, -13.7, 47.56], [-10.58, -11.63, 45.68], [-4.34, -13.69, 43.88], [-9.25, -13.7, 40.62], [-10.55, -11.64, 38.83], [-8.11, -11.64, 36.96], [-9.39, -13.68, 35.09], [-3.15, -11.64, 33.3]], "largest_force_eV_per_A": 0.055}, "notes_on_the_results": {"warnings": ["Alone, the slab of CuSbS₂ has states deep in its gap, as a face that isn't fully reconstructed does. Its bare levels, the dipole and the work may therefore be far from a real surface's, and so may the line-up where the crystals hardly bond.", "Spin–orbit coupling may close or invert Bi₂Te₂Se's gap, so its edges may be out by a few tenths of an eV.", "In r²SCAN's narrower gaps the two crystals' bands overlap, so charge that passes between them may make the offsets too small.", "The comparison with measurements had no search of the whole zone, and took every spin–orbit shift from r²SCAN, so it doesn't test how the edges of Bi₂Te₂Se are found here."]}, "run_times": ["structure search with the learned potential PET-MAD and D3 (233 atoms): 524 s on 16 vCPUs (AMD EPYC).", "r²SCAN+rVV10 potentials and edges of a bulk crystal in our DFT code, 2 runs (5 to 16 atoms): 7 to 8 s each on 16 vCPUs (AMD EPYC).", "HSE06 band edges of a bulk crystal in our DFT code, 2 runs (5 to 16 atoms): 10 to 11 s each on 16 vCPUs (AMD EPYC).", "r²SCAN+rVV10 relaxation of a slab in our DFT code, 3 runs (105 to 233 atoms): 202 to 1,923 s each on 16 vCPUs (Intel Xeon).", "r²SCAN+rVV10 single point of a slab in our DFT code (233 atoms): 417 s on 60 vCPUs (Intel Xeon).", "r²SCAN+rVV10 single point of a slab in our DFT code, 2 runs (105 to 128 atoms): 179 to 191 s each on 16 vCPUs (Intel Xeon).", "HSE06 band edges of CuSbS₂, at listed points and over the zone, in our DFT code (16 atoms): 25 s on 16 vCPUs (AMD EPYC).", "HSE06 band edges of Bi₂Te₂Se, at listed points and over the zone, in our DFT code (5 atoms): 17 s on 16 vCPUs (Intel Xeon).", "HSE06 band edges of Bi₂Te₂Se over the zone, without and with spin–orbit coupling, each started from r²SCAN, in our DFT code (5 atoms): 172 s on 16 vCPUs (Intel Xeon)."]}